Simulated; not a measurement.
{"material": "amorphous La₅₀Si₂₈Al₂₂ oxide", "family": "silicate, aluminate and oxynitride glasses", "design": {"Al": 22, "Mg": 0, "Sr": 0, "La": 50, "Y": 0, "Sc": 0, "Ta": 0, "Ti": 0, "nitrogen": 0}, "nominal_atomic_percent": {"La": 18.94, "Si": 10.61, "Al": 8.33, "O": 62.12}, "method": "One small cell of this glass, which a learned potential quenched from the melt. r²SCAN in the DFT code relaxed the atoms without spin, in a cell whose volume the potential had set, and HSE06 was run on the result. A gap lies between a cell's highest filled and lowest empty levels at Γ, so tail and defect states count. The formation energy is from the elements' crystals and O₂ and N₂ molecules, with no correction. The quench is many orders of magnitude faster than any real melt's, and the glass has no hydrogen or pores, so a deposited film may be denser or lighter. This composition may crystallise or unmix when it is really melted.", "check_against_measurements": "None of these values has been checked against measurements.", "atoms_in_the_cell": {"Al": 7, "La": 15, "O": 51, "Si": 9}, "shows_crystalline_order": false, "formation_energy_ev_per_atom": -3.397, "r2scan_gap_ev": 4.494, "hse06_gap_ev": 5.572, "relaxation": {"converged": true, "steps": 8, "energy_change_ev": -0.123, "largest_force_left_ev_per_angstrom": 0.054}, "structure_from_the_learned_potential": {"cubic_cell_side_angstrom": 10.614, "positions_angstrom": {"Al": [[2.017, 5.129, 7.929], [7.064, 1.979, 10.315], [0.003, 7.099, 0.078], [7.46, 2.859, 6.681], [8.95, 0.799, 8.37], [8.286, 8.861, 4.001], [6.375, 10.276, 1.874]], "La": [[5.729, 5.024, 9.317], [9.481, 0.88, 1.647], [0.982, 6.993, 3.153], [3.961, 8.212, 7.746], [1.734, 2.433, 9.778], [5.699, 6.738, 2.232], [7.157, 6.302, 6.019], [4.38, 2.618, 6.083], [10.496, 3.386, 5.783], [3.547, 9.308, 0.636], [3.909, 9.249, 4.41], [7.489, 8.254, 9.594], [0.229, 9.26, 6.187], [8.69, 4.801, 1.182], [4.393, 2.323, 2.284]], "O": [[5.568, 9.555, 6.28], [2.352, 3.228, 1.535], [1.605, 9.997, 3.579], [10.543, 0.004, 8.367], [4.195, 5.204, 1.012], [5.97, 2.574, 3.952], [5.821, 1.865, 9.105], [9.319, 5.184, 6.952], [10.16, 8.754, 10.262], [0.455, 4.512, 3.173], [8.566, 1.097, 10.043], [7.1, 7.583, 4.05], [0.628, 1.02, 5.494], [9.157, 7.713, 7.473], [8.074, 3.608, 5.172], [6.965, 6.348, 0.264], [0.728, 1.882, 3.09], [8.487, 2.702, 2.753], [3.893, 4.368, 4.688], [7.948, 9.901, 2.603], [9.907, 8.227, 4.292], [1.658, 6.625, 0.595], [6.289, 4.088, 7.122], [2.011, 9.161, 9.339], [10.527, 3.102, 0.901], [3.508, 5.452, 7.072], [2.656, 4.814, 9.567], [1.3, 3.59, 7.574], [4.755, 9.973, 9.124], [6.541, 1.263, 1.186], [2.486, 9.081, 6.231], [4.631, 6.929, 5.284], [3.713, 1.214, 0.029], [6.533, 1.383, 6.324], [6.016, 8.904, 0.841], [0.83, 0.399, 0.198], [0.93, 6.491, 7.837], [3.076, 1.456, 4.363], [4.805, 10.525, 2.631], [3.445, 1.604, 8.1], [6.291, 6.976, 8.068], [9.667, 6.115, 9.552], [8.94, 2.234, 7.376], [9.832, 6.79, 1.589], [7.025, 4.83, 3.024], [7.708, 10.237, 7.897], [7.311, 3.681, 10.336], [8.091, 9.965, 5.378], [3.928, 7.117, 9.953], [3.506, 7.842, 2.515], [1.994, 6.222, 5.054]], "Si": [[6.936, 10.402, 6.441], [0.9, 3.305, 2.209], [1.552, 0.887, 4.159], [3.496, 5.755, 5.413], [3.072, 5.94, 0.095], [7.352, 3.368, 3.697], [4.48, 0.958, 9.19], [9.911, 6.342, 7.919], [0.614, 9.862, 9.676]]}}, "structure_relaxed_by_dft": {"cubic_cell_side_angstrom": 10.614, "positions_angstrom": {"Al": [[2.02, 5.179, 7.924], [7.047, 1.968, 10.314], [0.006, 7.065, 0.047], [7.462, 2.841, 6.675], [8.943, 0.779, 8.377], [8.304, 8.9, 4.011], [6.388, 10.254, 1.895]], "La": [[5.708, 5.004, 9.304], [9.464, 0.905, 1.652], [1.01, 7.013, 3.109], [3.96, 8.283, 7.785], [1.73, 2.459, 9.807], [5.69, 6.73, 2.249], [7.142, 6.318, 5.969], [4.353, 2.573, 6.086], [10.529, 3.332, 5.757], [3.539, 9.315, 0.675], [3.935, 9.167, 4.407], [7.469, 8.217, 9.599], [0.269, 9.192, 6.211], [8.672, 4.804, 1.197], [4.389, 2.259, 2.276]], "O": [[5.575, 9.537, 6.293], [2.355, 3.21, 1.543], [1.653, 9.961, 3.52], [10.522, 10.592, 8.352], [4.181, 5.202, 1.011], [5.934, 2.648, 3.952], [5.798, 1.895, 9.106], [9.35, 5.154, 6.915], [10.177, 8.723, 10.222], [0.488, 4.495, 3.221], [8.571, 1.116, 10.047], [7.066, 7.678, 4.034], [0.638, 0.955, 5.462], [9.112, 7.667, 7.467], [8.119, 3.522, 5.162], [6.949, 6.319, 0.237], [0.715, 1.863, 3.083], [8.415, 2.723, 2.696], [3.732, 4.335, 4.797], [7.985, 9.945, 2.606], [9.933, 8.27, 4.276], [1.668, 6.642, 0.582], [6.274, 4.072, 7.077], [2.015, 9.184, 9.303], [10.53, 3.133, 0.922], [3.509, 5.599, 7.114], [2.636, 4.828, 9.566], [1.36, 3.626, 7.516], [4.788, 10.007, 9.189], [6.528, 1.227, 1.173], [2.525, 9.107, 6.24], [4.726, 6.839, 5.2], [3.703, 1.249, 0.054], [6.521, 1.373, 6.328], [6.028, 8.857, 0.898], [0.806, 0.388, 0.187], [0.911, 6.529, 7.808], [3.066, 1.443, 4.325], [4.804, 10.502, 2.636], [3.418, 1.598, 8.137], [6.272, 6.969, 8.069], [9.682, 6.058, 9.531], [8.934, 2.221, 7.398], [9.848, 6.782, 1.567], [7.084, 4.9, 3.133], [7.674, 10.241, 7.929], [7.258, 3.671, 10.389], [8.105, 9.977, 5.408], [3.936, 7.128, 9.957], [3.504, 7.832, 2.48], [2.071, 6.428, 5.03]], "Si": [[6.935, 10.394, 6.455], [0.909, 3.305, 2.229], [1.559, 0.839, 4.127], [3.497, 5.792, 5.443], [3.081, 5.954, 0.087], [7.345, 3.39, 3.712], [4.467, 0.983, 9.219], [9.899, 6.314, 7.899], [0.61, 9.856, 9.658]]}}, "run_times": ["a learned potential's quench at 7 K/ps in LAMMPS, 4 melts to a run, 4 runs (399 to 404 atoms): 3,687 to 3,873 s each on 4 vCPUs (Intel Xeon).", "a learned potential's quench of 6 small cells in LAMMPS (79 atoms): 157 s on 4 vCPUs (AMD EPYC).", "r²SCAN relaxation, 6 runs (79 to 82 atoms): 35 to 109 s each on 16 vCPUs (AMD EPYC, Intel Xeon).", "r²SCAN single point, 6 runs (79 to 82 atoms): 6 to 12 s each on 16 vCPUs (AMD EPYC).", "HSE06 single point, 6 runs (79 to 82 atoms): 14 to 19 s each on 16 vCPUs (AMD EPYC)."]}